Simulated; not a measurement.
{"series": "Thermal ALD from Ru(C6H6)(chd) and H2", "what_changes": "the film or its face", "about": "These values are gathered from the members' own records, and the series may have further members that aren't given here. A pair of members is compared in the methods that have both. The methods disagree on it if two put it in opposite orders, each by more than any stated margin, and it's otherwise too close to tell if one is within that margin. Signs are counted likewise. A percentage is null where the mean size is within the margin. Agreement between methods doesn't show that they're right.", "quantities": [{"quantity": "the lowest temperature at which the film grows, limited or not, in K", "methods_and_checks": ["Our own mean-field simulations of thermal ALD on one face of the film, every 25 °C from 50 to 650 °C, with rate constants from plane-wave DFT: rev-vdW-DF2's structures and vibrations, and each functional's single points. Doses are 10 Pa of the precursor for 2 s and 100 Pa of each co-reactant for 10 s. optB88-vdW is close kin to rev-vdW-DF2, and RPBE has no dispersion, which can give a molecule a false barrier to landing. The model has only the film's own surface and buries free carbon only where a quantity says so, so it can miss the decomposition that ends a real window. It assumes that by-products never return, so that an uphill cycle can run, that a dose of Si or B limits itself, and that just one layer of a compound film can react in a cycle, and mixes freely. It also assumes that H and a co-reactant's own species don't crowd the precursor's, though in DFT's layers they do. Many windows rest on that, so a note gives rev-vdW-DF2's value with shared crowding where it differs. Each cycle has its own list of steps, whose choice can change a carbon-bearing precursor's growth hundreds of times, and decide whether there is any. A full layer can jam, since a step's products need their whole size in it, which can give a false lack of growth. Growth can be very sensitive to those sizes: making one residue 7% smaller cut one cycle's a hundredfold, and giving fragments that differ only in H their own sizes, in place of one, moved some onsets by over 200 K, in several functionals alike. Growth counts as the film's where it's near its composition, the precursor doesn't go on depositing with its residues, and no one foreign solid stays favoured, with over one atom a nm² of its foreign elements on the face, through all the doses (in unlimited growth, the precursor's) of the last cycle, or of most of the last ones where they swing. One usually is after some dose, so a real film may be impure. Growth doesn't count as self-limited where a longer dose of the precursor, or of a co-reactant with Al or Zn, was found to raise the deposit steeply, to several layers. All four functionals put every checked deposition from a halide, a carbonyl or RuO4 too far uphill, by about half of its enthalpy's mean size, so a lack of growth, or etching, may be false even where they agree. This model missed our pass mark against published processes (70% of each outcome right, and temperatures within 50 K, better than guessing their median and 75% in order). So did an earlier version, whose cases guided its changes. It ran at its own doses, on flat faces, and is fitted to no case, but wasn't built blind to any. Growth counted, self-limited or not, at any temperature that the paper tried, unless one foreign solid stayed favoured. The figures are rev-vdW-DF2's. Its new cases are too few for a pass. Of 6 processes that grew the metal, it grew it in 3, but all of those are just old cases with one more dose. In 6 that grew an oxide or a nitride, it grew no metal, but nothing else either. For 7 precursors, its temperatures of decomposition were a mean 219 K from the published ones (42% of the absolute temperature; +162 K with its sign), or 120 K (23%; +40 K) if their carbon can become graphite, against 85 K for guessing their median. Many of the published ones are only upper bounds, and one is disputed. On the old cases, which are no test of the changes, it grew the metal in 19 of the 24 that did (RPBE in 4, and rev-vdW-DF2 in 2 if every adsorbate crowds every other), and wrongly in 3 of the 11 that didn't. It was off by 78 K (16%; +58 K) in 18 lowest reported temperatures of growth, against 47 K for guessing, and by 267 K (50%; +255 K) in 8 of decomposition, or 126 K (24%; +37 K) with graphite, against 86 K. Temperatures outside 50 to 650 °C count as those ends, and without graphite 9 of the 15 precursors didn't decompose below 650 °C. Most of the processes that grew the metal burn the ligands of Ru, Rh or Ir, and none confirms the model's growth from a chloride, or of a silicide or an aluminide. The model also missed our pass mark on published processes for Co, Cu, Ni, Pt, W and four nitrides, with no silicide or aluminide among them. They were listed beforehand, but the model was then changed after runs on closely related cycles, and a few weren't calculated. In rev-vdW-DF2 it grew the metal in 13 of 15 that did (7 if every adsorbate crowds every other, and 4 in RPBE), though two of those were only a Cu precursor's own decomposition. The count stayed at 13 until more of nitrogen's steps were added, which made it 14, but that came after these results had been seen, so the gain is no test. It grew the metal in just 2 of 12 more that had been set aside as poorer tests. It grew a conducting nitride in 2 of 10 that did, and only from 450 °C. Of 28 that gave an oxide, another nitride or nothing, it wrongly grew the conductor in 11 (4 with that crowding), and nothing in 14. With O₂ or O₃ as the only co-reactant, all 12 processes of Co, Cu, Ni and W really gave oxides, but it gave the metal in 7. It was off by a mean 122 K (23% of the absolute temperature; +89 K with its sign) in 11 lowest reported temperatures of growth, most of all on the nitrides, against 79 K for guessing their median. In 11 temperatures of decomposition, many only bounds and none on Cu or Ni, it was off by 264 K (51%; +264 K), or 135 K (26%; +84 K) with graphite, against 66 K. Those figures count as 650 °C the 2 that didn't grow below that, and the 7 that didn't decompose (1 with graphite)."], "members": [{"member": "Ru(0001)", "note": "None up to 923 K in rev-vdW-DF2, optB88-vdW and RPBE. Perhaps lower in r²SCAN+rVV10. How much of it would form wasn't calculated. The precursor's carbon has no sink in the model's main runs, so any that stays shuts the face, and limits the growth by assumption. A lack of deposition by the precursor alone, or a window's upper end, is therefore no sign that it's stable. In the other limit, if its carbon can also become graphite with no barrier, which may be too easy, the precursor alone first goes on depositing at 50 °C in rev-vdW-DF2. Only bare C atoms and chains become graphite, so any other fragments can jam the face, and delay that by over 100 K. Growth counts as self-limited at 125 and 400 to 650 °C in rev-vdW-DF2; 325 to 650 °C in r²SCAN+rVV10; 100 and 350 to 650 °C in optB88-vdW, though it's unlimited at a lower temperature. Only thresholds tell the two apart, so it may still rise in step with the dose. "}, {"member": "Ru(10-11)", "note": "None up to 923 K in rev-vdW-DF2, optB88-vdW and RPBE. Perhaps lower in r²SCAN+rVV10. How much of it would form wasn't calculated. The precursor's carbon has no sink in the model's main runs, so any that stays shuts the face, and limits the growth by assumption. A lack of deposition by the precursor alone, or a window's upper end, is therefore no sign that it's stable. In the other limit, if its carbon can also become graphite with no barrier, which may be too easy, the precursor alone first goes on depositing at 325 °C in rev-vdW-DF2. Only bare C atoms and chains become graphite, so any other fragments can jam the face, and delay that by over 100 K. Growth counts as self-limited at 650 °C in rev-vdW-DF2; 575 to 650 °C in r²SCAN+rVV10, though it's unlimited at a lower temperature. Only thresholds tell the two apart, so it may still rise in step with the dose. "}, {"member": "Ru(10-15)", "note": "None up to 923 K in rev-vdW-DF2, r²SCAN+rVV10 and optB88-vdW. Perhaps lower in RPBE. The cycles already deposit from 573 K in rev-vdW-DF2 (solid C), 623 K in r²SCAN+rVV10 (solid C) and 573 K in optB88-vdW (solid C), and only the favouring of that solid keeps this from counting. How much of it would form wasn't calculated. In the model all sites are alike, and each fragment and top has the best place that was found, so on this face every site can act as the step's edge, and the terraces have no paths of their own. As the precursor lands, a ligand already lets go of much of its hold on the metal, so its binding includes that, and its first barriers aren't those of the whole molecule. Whether a search finds such a form is partly chance, and can make similar precursors' binding differ by over 2 eV. The precursor's carbon has no sink in the model's main runs, so any that stays shuts the face, and limits the growth by assumption. A lack of deposition by the precursor alone, or a window's upper end, is therefore no sign that it's stable. In the other limit, if its carbon can also become graphite with no barrier, which may be too easy, the precursor alone first goes on depositing at 300 °C in rev-vdW-DF2. Only bare C atoms and chains become graphite, so any other fragments can jam the face, and delay that by over 100 K."}]}, {"quantity": "the lowest temperature at which the precursor by itself goes on depositing its metal, or a carbide, nitride, oxide or phosphide of it, in K", "methods_and_checks": ["Our own mean-field simulations of thermal ALD on one face of the film, every 25 °C from 50 to 650 °C, with rate constants from plane-wave DFT: rev-vdW-DF2's structures and vibrations, and each functional's single points. Doses are 10 Pa of the precursor for 2 s and 100 Pa of each co-reactant for 10 s. optB88-vdW is close kin to rev-vdW-DF2, and RPBE has no dispersion, which can give a molecule a false barrier to landing. The model has only the film's own surface and buries free carbon only where a quantity says so, so it can miss the decomposition that ends a real window. It assumes that by-products never return, so that an uphill cycle can run, that a dose of Si or B limits itself, and that just one layer of a compound film can react in a cycle, and mixes freely. It also assumes that H and a co-reactant's own species don't crowd the precursor's, though in DFT's layers they do. Many windows rest on that, so a note gives rev-vdW-DF2's value with shared crowding where it differs. Each cycle has its own list of steps, whose choice can change a carbon-bearing precursor's growth hundreds of times, and decide whether there is any. A full layer can jam, since a step's products need their whole size in it, which can give a false lack of growth. Growth can be very sensitive to those sizes: making one residue 7% smaller cut one cycle's a hundredfold, and giving fragments that differ only in H their own sizes, in place of one, moved some onsets by over 200 K, in several functionals alike. Growth counts as the film's where it's near its composition, the precursor doesn't go on depositing with its residues, and no one foreign solid stays favoured, with over one atom a nm² of its foreign elements on the face, through all the doses (in unlimited growth, the precursor's) of the last cycle, or of most of the last ones where they swing. One usually is after some dose, so a real film may be impure. Growth doesn't count as self-limited where a longer dose of the precursor, or of a co-reactant with Al or Zn, was found to raise the deposit steeply, to several layers. All four functionals put every checked deposition from a halide, a carbonyl or RuO4 too far uphill, by about half of its enthalpy's mean size, so a lack of growth, or etching, may be false even where they agree. This model missed our pass mark against published processes (70% of each outcome right, and temperatures within 50 K, better than guessing their median and 75% in order). So did an earlier version, whose cases guided its changes. It ran at its own doses, on flat faces, and is fitted to no case, but wasn't built blind to any. Growth counted, self-limited or not, at any temperature that the paper tried, unless one foreign solid stayed favoured. The figures are rev-vdW-DF2's. Its new cases are too few for a pass. Of 6 processes that grew the metal, it grew it in 3, but all of those are just old cases with one more dose. In 6 that grew an oxide or a nitride, it grew no metal, but nothing else either. For 7 precursors, its temperatures of decomposition were a mean 219 K from the published ones (42% of the absolute temperature; +162 K with its sign), or 120 K (23%; +40 K) if their carbon can become graphite, against 85 K for guessing their median. Many of the published ones are only upper bounds, and one is disputed. On the old cases, which are no test of the changes, it grew the metal in 19 of the 24 that did (RPBE in 4, and rev-vdW-DF2 in 2 if every adsorbate crowds every other), and wrongly in 3 of the 11 that didn't. It was off by 78 K (16%; +58 K) in 18 lowest reported temperatures of growth, against 47 K for guessing, and by 267 K (50%; +255 K) in 8 of decomposition, or 126 K (24%; +37 K) with graphite, against 86 K. Temperatures outside 50 to 650 °C count as those ends, and without graphite 9 of the 15 precursors didn't decompose below 650 °C. Most of the processes that grew the metal burn the ligands of Ru, Rh or Ir, and none confirms the model's growth from a chloride, or of a silicide or an aluminide. The model also missed our pass mark on published processes for Co, Cu, Ni, Pt, W and four nitrides, with no silicide or aluminide among them. They were listed beforehand, but the model was then changed after runs on closely related cycles, and a few weren't calculated. In rev-vdW-DF2 it grew the metal in 13 of 15 that did (7 if every adsorbate crowds every other, and 4 in RPBE), though two of those were only a Cu precursor's own decomposition. The count stayed at 13 until more of nitrogen's steps were added, which made it 14, but that came after these results had been seen, so the gain is no test. It grew the metal in just 2 of 12 more that had been set aside as poorer tests. It grew a conducting nitride in 2 of 10 that did, and only from 450 °C. Of 28 that gave an oxide, another nitride or nothing, it wrongly grew the conductor in 11 (4 with that crowding), and nothing in 14. With O₂ or O₃ as the only co-reactant, all 12 processes of Co, Cu, Ni and W really gave oxides, but it gave the metal in 7. It was off by a mean 122 K (23% of the absolute temperature; +89 K with its sign) in 11 lowest reported temperatures of growth, most of all on the nitrides, against 79 K for guessing their median. In 11 temperatures of decomposition, many only bounds and none on Cu or Ni, it was off by 264 K (51%; +264 K), or 135 K (26%; +84 K) with graphite, against 66 K. Those figures count as 650 °C the 2 that didn't grow below that, and the 7 that didn't decompose (1 with graphite)."], "members": [{"member": "Ru(0001)", "note": "No temperature can be given in RPBE. Perhaps lower in rev-vdW-DF2, r²SCAN+rVV10 and optB88-vdW. The precursor's carbon has no sink in the model's main runs, so any that stays shuts the face, and limits the growth by assumption. A lack of deposition by the precursor alone, or a window's upper end, is therefore no sign that it's stable. In the other limit, if its carbon can also become graphite with no barrier, which may be too easy, the precursor alone first goes on depositing at 50 °C in rev-vdW-DF2. Only bare C atoms and chains become graphite, so any other fragments can jam the face, and delay that by over 100 K."}, {"member": "Ru(10-11)", "note": "No temperature can be given in rev-vdW-DF2, optB88-vdW and RPBE. The precursor's carbon has no sink in the model's main runs, so any that stays shuts the face, and limits the growth by assumption. A lack of deposition by the precursor alone, or a window's upper end, is therefore no sign that it's stable. In the other limit, if its carbon can also become graphite with no barrier, which may be too easy, the precursor alone first goes on depositing at 325 °C in rev-vdW-DF2. Only bare C atoms and chains become graphite, so any other fragments can jam the face, and delay that by over 100 K.", "r²SCAN+rVV10": 348.0}, {"member": "Ru(10-15)", "note": "No temperature can be given in rev-vdW-DF2, r²SCAN+rVV10, optB88-vdW and RPBE. In the model all sites are alike, and each fragment and top has the best place that was found, so on this face every site can act as the step's edge, and the terraces have no paths of their own. As the precursor lands, a ligand already lets go of much of its hold on the metal, so its binding includes that, and its first barriers aren't those of the whole molecule. Whether a search finds such a form is partly chance, and can make similar precursors' binding differ by over 2 eV. The precursor's carbon has no sink in the model's main runs, so any that stays shuts the face, and limits the growth by assumption. A lack of deposition by the precursor alone, or a window's upper end, is therefore no sign that it's stable. In the other limit, if its carbon can also become graphite with no barrier, which may be too easy, the precursor alone first goes on depositing at 300 °C in rev-vdW-DF2. Only bare C atoms and chains become graphite, so any other fragments can jam the face, and delay that by over 100 K."}]}, {"quantity": "the lowest temperature at which one dose of the precursor by itself leaves a C atom a nm² in broken ligands, in K", "methods_and_checks": ["Our own mean-field simulations of thermal ALD on one face of the film, every 25 °C from 50 to 650 °C, with rate constants from plane-wave DFT: rev-vdW-DF2's structures and vibrations, and each functional's single points. Doses are 10 Pa of the precursor for 2 s and 100 Pa of each co-reactant for 10 s. optB88-vdW is close kin to rev-vdW-DF2, and RPBE has no dispersion, which can give a molecule a false barrier to landing. The model has only the film's own surface and buries free carbon only where a quantity says so, so it can miss the decomposition that ends a real window. It assumes that by-products never return, so that an uphill cycle can run, that a dose of Si or B limits itself, and that just one layer of a compound film can react in a cycle, and mixes freely. It also assumes that H and a co-reactant's own species don't crowd the precursor's, though in DFT's layers they do. Many windows rest on that, so a note gives rev-vdW-DF2's value with shared crowding where it differs. Each cycle has its own list of steps, whose choice can change a carbon-bearing precursor's growth hundreds of times, and decide whether there is any. A full layer can jam, since a step's products need their whole size in it, which can give a false lack of growth. Growth can be very sensitive to those sizes: making one residue 7% smaller cut one cycle's a hundredfold, and giving fragments that differ only in H their own sizes, in place of one, moved some onsets by over 200 K, in several functionals alike. Growth counts as the film's where it's near its composition, the precursor doesn't go on depositing with its residues, and no one foreign solid stays favoured, with over one atom a nm² of its foreign elements on the face, through all the doses (in unlimited growth, the precursor's) of the last cycle, or of most of the last ones where they swing. One usually is after some dose, so a real film may be impure. Growth doesn't count as self-limited where a longer dose of the precursor, or of a co-reactant with Al or Zn, was found to raise the deposit steeply, to several layers. All four functionals put every checked deposition from a halide, a carbonyl or RuO4 too far uphill, by about half of its enthalpy's mean size, so a lack of growth, or etching, may be false even where they agree. This model missed our pass mark against published processes (70% of each outcome right, and temperatures within 50 K, better than guessing their median and 75% in order). So did an earlier version, whose cases guided its changes. It ran at its own doses, on flat faces, and is fitted to no case, but wasn't built blind to any. Growth counted, self-limited or not, at any temperature that the paper tried, unless one foreign solid stayed favoured. The figures are rev-vdW-DF2's. Its new cases are too few for a pass. Of 6 processes that grew the metal, it grew it in 3, but all of those are just old cases with one more dose. In 6 that grew an oxide or a nitride, it grew no metal, but nothing else either. For 7 precursors, its temperatures of decomposition were a mean 219 K from the published ones (42% of the absolute temperature; +162 K with its sign), or 120 K (23%; +40 K) if their carbon can become graphite, against 85 K for guessing their median. Many of the published ones are only upper bounds, and one is disputed. On the old cases, which are no test of the changes, it grew the metal in 19 of the 24 that did (RPBE in 4, and rev-vdW-DF2 in 2 if every adsorbate crowds every other), and wrongly in 3 of the 11 that didn't. It was off by 78 K (16%; +58 K) in 18 lowest reported temperatures of growth, against 47 K for guessing, and by 267 K (50%; +255 K) in 8 of decomposition, or 126 K (24%; +37 K) with graphite, against 86 K. Temperatures outside 50 to 650 °C count as those ends, and without graphite 9 of the 15 precursors didn't decompose below 650 °C. Most of the processes that grew the metal burn the ligands of Ru, Rh or Ir, and none confirms the model's growth from a chloride, or of a silicide or an aluminide. The model also missed our pass mark on published processes for Co, Cu, Ni, Pt, W and four nitrides, with no silicide or aluminide among them. They were listed beforehand, but the model was then changed after runs on closely related cycles, and a few weren't calculated. In rev-vdW-DF2 it grew the metal in 13 of 15 that did (7 if every adsorbate crowds every other, and 4 in RPBE), though two of those were only a Cu precursor's own decomposition. The count stayed at 13 until more of nitrogen's steps were added, which made it 14, but that came after these results had been seen, so the gain is no test. It grew the metal in just 2 of 12 more that had been set aside as poorer tests. It grew a conducting nitride in 2 of 10 that did, and only from 450 °C. Of 28 that gave an oxide, another nitride or nothing, it wrongly grew the conductor in 11 (4 with that crowding), and nothing in 14. With O₂ or O₃ as the only co-reactant, all 12 processes of Co, Cu, Ni and W really gave oxides, but it gave the metal in 7. It was off by a mean 122 K (23% of the absolute temperature; +89 K with its sign) in 11 lowest reported temperatures of growth, most of all on the nitrides, against 79 K for guessing their median. In 11 temperatures of decomposition, many only bounds and none on Cu or Ni, it was off by 264 K (51%; +264 K), or 135 K (26%; +84 K) with graphite, against 66 K. Those figures count as 650 °C the 2 that didn't grow below that, and the 7 that didn't decompose (1 with graphite)."], "members": [{"member": "Ru(0001)", "note": "None up to 923 K in RPBE. Perhaps lower in rev-vdW-DF2, r²SCAN+rVV10 and optB88-vdW. The precursor's carbon has no sink in the model's main runs, so any that stays shuts the face, and limits the growth by assumption. A lack of deposition by the precursor alone, or a window's upper end, is therefore no sign that it's stable. In the other limit, if its carbon can also become graphite with no barrier, which may be too easy, the precursor alone first goes on depositing at 50 °C in rev-vdW-DF2. Only bare C atoms and chains become graphite, so any other fragments can jam the face, and delay that by over 100 K."}, {"member": "Ru(10-11)", "note": "None up to 923 K in RPBE. Perhaps lower in rev-vdW-DF2, r²SCAN+rVV10 and optB88-vdW. The precursor's carbon has no sink in the model's main runs, so any that stays shuts the face, and limits the growth by assumption. A lack of deposition by the precursor alone, or a window's upper end, is therefore no sign that it's stable. In the other limit, if its carbon can also become graphite with no barrier, which may be too easy, the precursor alone first goes on depositing at 325 °C in rev-vdW-DF2. Only bare C atoms and chains become graphite, so any other fragments can jam the face, and delay that by over 100 K."}, {"member": "Ru(10-15)", "note": "Perhaps lower in rev-vdW-DF2, r²SCAN+rVV10 and optB88-vdW. In the model all sites are alike, and each fragment and top has the best place that was found, so on this face every site can act as the step's edge, and the terraces have no paths of their own. As the precursor lands, a ligand already lets go of much of its hold on the metal, so its binding includes that, and its first barriers aren't those of the whole molecule. Whether a search finds such a form is partly chance, and can make similar precursors' binding differ by over 2 eV. The precursor's carbon has no sink in the model's main runs, so any that stays shuts the face, and limits the growth by assumption. A lack of deposition by the precursor alone, or a window's upper end, is therefore no sign that it's stable. In the other limit, if its carbon can also become graphite with no barrier, which may be too easy, the precursor alone first goes on depositing at 300 °C in rev-vdW-DF2. Only bare C atoms and chains become graphite, so any other fragments can jam the face, and delay that by over 100 K.", "RPBE": 373.0}]}, {"quantity": "the lowest temperature at which the precursor by itself goes on depositing if its carbon can also become graphite with no barrier, in K", "methods_and_checks": ["Our own mean-field simulations of thermal ALD on one face of the film, every 25 °C from 50 to 650 °C, with rate constants from plane-wave DFT: rev-vdW-DF2's structures and vibrations, and each functional's single points. Doses are 10 Pa of the precursor for 2 s and 100 Pa of each co-reactant for 10 s. optB88-vdW is close kin to rev-vdW-DF2, and RPBE has no dispersion, which can give a molecule a false barrier to landing. The model has only the film's own surface and buries free carbon only where a quantity says so, so it can miss the decomposition that ends a real window. It assumes that by-products never return, so that an uphill cycle can run, that a dose of Si or B limits itself, and that just one layer of a compound film can react in a cycle, and mixes freely. It also assumes that H and a co-reactant's own species don't crowd the precursor's, though in DFT's layers they do. Many windows rest on that, so a note gives rev-vdW-DF2's value with shared crowding where it differs. Each cycle has its own list of steps, whose choice can change a carbon-bearing precursor's growth hundreds of times, and decide whether there is any. A full layer can jam, since a step's products need their whole size in it, which can give a false lack of growth. Growth can be very sensitive to those sizes: making one residue 7% smaller cut one cycle's a hundredfold, and giving fragments that differ only in H their own sizes, in place of one, moved some onsets by over 200 K, in several functionals alike. Growth counts as the film's where it's near its composition, the precursor doesn't go on depositing with its residues, and no one foreign solid stays favoured, with over one atom a nm² of its foreign elements on the face, through all the doses (in unlimited growth, the precursor's) of the last cycle, or of most of the last ones where they swing. One usually is after some dose, so a real film may be impure. Growth doesn't count as self-limited where a longer dose of the precursor, or of a co-reactant with Al or Zn, was found to raise the deposit steeply, to several layers. All four functionals put every checked deposition from a halide, a carbonyl or RuO4 too far uphill, by about half of its enthalpy's mean size, so a lack of growth, or etching, may be false even where they agree. This model missed our pass mark against published processes (70% of each outcome right, and temperatures within 50 K, better than guessing their median and 75% in order). So did an earlier version, whose cases guided its changes. It ran at its own doses, on flat faces, and is fitted to no case, but wasn't built blind to any. Growth counted, self-limited or not, at any temperature that the paper tried, unless one foreign solid stayed favoured. The figures are rev-vdW-DF2's. Its new cases are too few for a pass. Of 6 processes that grew the metal, it grew it in 3, but all of those are just old cases with one more dose. In 6 that grew an oxide or a nitride, it grew no metal, but nothing else either. For 7 precursors, its temperatures of decomposition were a mean 219 K from the published ones (42% of the absolute temperature; +162 K with its sign), or 120 K (23%; +40 K) if their carbon can become graphite, against 85 K for guessing their median. Many of the published ones are only upper bounds, and one is disputed. On the old cases, which are no test of the changes, it grew the metal in 19 of the 24 that did (RPBE in 4, and rev-vdW-DF2 in 2 if every adsorbate crowds every other), and wrongly in 3 of the 11 that didn't. It was off by 78 K (16%; +58 K) in 18 lowest reported temperatures of growth, against 47 K for guessing, and by 267 K (50%; +255 K) in 8 of decomposition, or 126 K (24%; +37 K) with graphite, against 86 K. Temperatures outside 50 to 650 °C count as those ends, and without graphite 9 of the 15 precursors didn't decompose below 650 °C. Most of the processes that grew the metal burn the ligands of Ru, Rh or Ir, and none confirms the model's growth from a chloride, or of a silicide or an aluminide. The model also missed our pass mark on published processes for Co, Cu, Ni, Pt, W and four nitrides, with no silicide or aluminide among them. They were listed beforehand, but the model was then changed after runs on closely related cycles, and a few weren't calculated. In rev-vdW-DF2 it grew the metal in 13 of 15 that did (7 if every adsorbate crowds every other, and 4 in RPBE), though two of those were only a Cu precursor's own decomposition. The count stayed at 13 until more of nitrogen's steps were added, which made it 14, but that came after these results had been seen, so the gain is no test. It grew the metal in just 2 of 12 more that had been set aside as poorer tests. It grew a conducting nitride in 2 of 10 that did, and only from 450 °C. Of 28 that gave an oxide, another nitride or nothing, it wrongly grew the conductor in 11 (4 with that crowding), and nothing in 14. With O₂ or O₃ as the only co-reactant, all 12 processes of Co, Cu, Ni and W really gave oxides, but it gave the metal in 7. It was off by a mean 122 K (23% of the absolute temperature; +89 K with its sign) in 11 lowest reported temperatures of growth, most of all on the nitrides, against 79 K for guessing their median. In 11 temperatures of decomposition, many only bounds and none on Cu or Ni, it was off by 264 K (51%; +264 K), or 135 K (26%; +84 K) with graphite, against 66 K. Those figures count as 650 °C the 2 that didn't grow below that, and the 7 that didn't decompose (1 with graphite)."], "members": [{"member": "Ru(0001)", "note": "No temperature can be given in RPBE. Perhaps lower in rev-vdW-DF2, r²SCAN+rVV10 and optB88-vdW. The precursor's carbon has no sink in the model's main runs, so any that stays shuts the face, and limits the growth by assumption. A lack of deposition by the precursor alone, or a window's upper end, is therefore no sign that it's stable. In the other limit, if its carbon can also become graphite with no barrier, which may be too easy, the precursor alone first goes on depositing at 50 °C in rev-vdW-DF2. Only bare C atoms and chains become graphite, so any other fragments can jam the face, and delay that by over 100 K."}, {"member": "Ru(10-11)", "note": "No temperature can be given in RPBE. The precursor's carbon has no sink in the model's main runs, so any that stays shuts the face, and limits the growth by assumption. A lack of deposition by the precursor alone, or a window's upper end, is therefore no sign that it's stable. In the other limit, if its carbon can also become graphite with no barrier, which may be too easy, the precursor alone first goes on depositing at 325 °C in rev-vdW-DF2. Only bare C atoms and chains become graphite, so any other fragments can jam the face, and delay that by over 100 K.", "rev-vdW-DF2": 598.0, "r²SCAN+rVV10": 348.0, "optB88-vdW": 573.0}, {"member": "Ru(10-15)", "note": "In the model all sites are alike, and each fragment and top has the best place that was found, so on this face every site can act as the step's edge, and the terraces have no paths of their own. As the precursor lands, a ligand already lets go of much of its hold on the metal, so its binding includes that, and its first barriers aren't those of the whole molecule. Whether a search finds such a form is partly chance, and can make similar precursors' binding differ by over 2 eV. The precursor's carbon has no sink in the model's main runs, so any that stays shuts the face, and limits the growth by assumption. A lack of deposition by the precursor alone, or a window's upper end, is therefore no sign that it's stable. In the other limit, if its carbon can also become graphite with no barrier, which may be too easy, the precursor alone first goes on depositing at 300 °C in rev-vdW-DF2. Only bare C atoms and chains become graphite, so any other fragments can jam the face, and delay that by over 100 K.", "rev-vdW-DF2": 573.0, "r²SCAN+rVV10": 623.0, "optB88-vdW": 573.0, "RPBE": 498.0}]}, {"quantity": "the width of the film's window of self-limited growth up to 400 °C, in K (25 for each temperature in it)", "methods_and_checks": ["Our own mean-field simulations of thermal ALD on one face of the film, every 25 °C from 50 to 650 °C, with rate constants from plane-wave DFT: rev-vdW-DF2's structures and vibrations, and each functional's single points. Doses are 10 Pa of the precursor for 2 s and 100 Pa of each co-reactant for 10 s. optB88-vdW is close kin to rev-vdW-DF2, and RPBE has no dispersion, which can give a molecule a false barrier to landing. The model has only the film's own surface and buries free carbon only where a quantity says so, so it can miss the decomposition that ends a real window. It assumes that by-products never return, so that an uphill cycle can run, that a dose of Si or B limits itself, and that just one layer of a compound film can react in a cycle, and mixes freely. It also assumes that H and a co-reactant's own species don't crowd the precursor's, though in DFT's layers they do. Many windows rest on that, so a note gives rev-vdW-DF2's value with shared crowding where it differs. Each cycle has its own list of steps, whose choice can change a carbon-bearing precursor's growth hundreds of times, and decide whether there is any. A full layer can jam, since a step's products need their whole size in it, which can give a false lack of growth. Growth can be very sensitive to those sizes: making one residue 7% smaller cut one cycle's a hundredfold, and giving fragments that differ only in H their own sizes, in place of one, moved some onsets by over 200 K, in several functionals alike. Growth counts as the film's where it's near its composition, the precursor doesn't go on depositing with its residues, and no one foreign solid stays favoured, with over one atom a nm² of its foreign elements on the face, through all the doses (in unlimited growth, the precursor's) of the last cycle, or of most of the last ones where they swing. One usually is after some dose, so a real film may be impure. Growth doesn't count as self-limited where a longer dose of the precursor, or of a co-reactant with Al or Zn, was found to raise the deposit steeply, to several layers. All four functionals put every checked deposition from a halide, a carbonyl or RuO4 too far uphill, by about half of its enthalpy's mean size, so a lack of growth, or etching, may be false even where they agree. This model missed our pass mark against published processes (70% of each outcome right, and temperatures within 50 K, better than guessing their median and 75% in order). So did an earlier version, whose cases guided its changes. It ran at its own doses, on flat faces, and is fitted to no case, but wasn't built blind to any. Growth counted, self-limited or not, at any temperature that the paper tried, unless one foreign solid stayed favoured. The figures are rev-vdW-DF2's. Its new cases are too few for a pass. Of 6 processes that grew the metal, it grew it in 3, but all of those are just old cases with one more dose. In 6 that grew an oxide or a nitride, it grew no metal, but nothing else either. For 7 precursors, its temperatures of decomposition were a mean 219 K from the published ones (42% of the absolute temperature; +162 K with its sign), or 120 K (23%; +40 K) if their carbon can become graphite, against 85 K for guessing their median. Many of the published ones are only upper bounds, and one is disputed. On the old cases, which are no test of the changes, it grew the metal in 19 of the 24 that did (RPBE in 4, and rev-vdW-DF2 in 2 if every adsorbate crowds every other), and wrongly in 3 of the 11 that didn't. It was off by 78 K (16%; +58 K) in 18 lowest reported temperatures of growth, against 47 K for guessing, and by 267 K (50%; +255 K) in 8 of decomposition, or 126 K (24%; +37 K) with graphite, against 86 K. Temperatures outside 50 to 650 °C count as those ends, and without graphite 9 of the 15 precursors didn't decompose below 650 °C. Most of the processes that grew the metal burn the ligands of Ru, Rh or Ir, and none confirms the model's growth from a chloride, or of a silicide or an aluminide. The model also missed our pass mark on published processes for Co, Cu, Ni, Pt, W and four nitrides, with no silicide or aluminide among them. They were listed beforehand, but the model was then changed after runs on closely related cycles, and a few weren't calculated. In rev-vdW-DF2 it grew the metal in 13 of 15 that did (7 if every adsorbate crowds every other, and 4 in RPBE), though two of those were only a Cu precursor's own decomposition. The count stayed at 13 until more of nitrogen's steps were added, which made it 14, but that came after these results had been seen, so the gain is no test. It grew the metal in just 2 of 12 more that had been set aside as poorer tests. It grew a conducting nitride in 2 of 10 that did, and only from 450 °C. Of 28 that gave an oxide, another nitride or nothing, it wrongly grew the conductor in 11 (4 with that crowding), and nothing in 14. With O₂ or O₃ as the only co-reactant, all 12 processes of Co, Cu, Ni and W really gave oxides, but it gave the metal in 7. It was off by a mean 122 K (23% of the absolute temperature; +89 K with its sign) in 11 lowest reported temperatures of growth, most of all on the nitrides, against 79 K for guessing their median. In 11 temperatures of decomposition, many only bounds and none on Cu or Ni, it was off by 264 K (51%; +264 K), or 135 K (26%; +84 K) with graphite, against 66 K. Those figures count as 650 °C the 2 that didn't grow below that, and the 7 that didn't decompose (1 with graphite)."], "members": [{"member": "Ru(0001)", "note": "The precursor's carbon has no sink in the model's main runs, so any that stays shuts the face, and limits the growth by assumption. A lack of deposition by the precursor alone, or a window's upper end, is therefore no sign that it's stable. In the other limit, if its carbon can also become graphite with no barrier, which may be too easy, the precursor alone first goes on depositing at 50 °C in rev-vdW-DF2. Only bare C atoms and chains become graphite, so any other fragments can jam the face, and delay that by over 100 K. Growth counts as self-limited at 125 and 400 to 650 °C in rev-vdW-DF2; 325 to 650 °C in r²SCAN+rVV10; 100 and 350 to 650 °C in optB88-vdW, though it's unlimited at a lower temperature. Only thresholds tell the two apart, so it may still rise in step with the dose. ", "rev-vdW-DF2": 0.0, "r²SCAN+rVV10": 0.0, "optB88-vdW": 0.0, "RPBE": 0.0}, {"member": "Ru(10-11)", "note": "With shared crowding, 50 K. The precursor's carbon has no sink in the model's main runs, so any that stays shuts the face, and limits the growth by assumption. A lack of deposition by the precursor alone, or a window's upper end, is therefore no sign that it's stable. In the other limit, if its carbon can also become graphite with no barrier, which may be too easy, the precursor alone first goes on depositing at 325 °C in rev-vdW-DF2. Only bare C atoms and chains become graphite, so any other fragments can jam the face, and delay that by over 100 K. Growth counts as self-limited at 650 °C in rev-vdW-DF2; 575 to 650 °C in r²SCAN+rVV10, though it's unlimited at a lower temperature. Only thresholds tell the two apart, so it may still rise in step with the dose. ", "rev-vdW-DF2": 0.0, "r²SCAN+rVV10": 25.0, "optB88-vdW": 0.0, "RPBE": 0.0}, {"member": "Ru(10-15)", "note": "In the model all sites are alike, and each fragment and top has the best place that was found, so on this face every site can act as the step's edge, and the terraces have no paths of their own. As the precursor lands, a ligand already lets go of much of its hold on the metal, so its binding includes that, and its first barriers aren't those of the whole molecule. Whether a search finds such a form is partly chance, and can make similar precursors' binding differ by over 2 eV. The precursor's carbon has no sink in the model's main runs, so any that stays shuts the face, and limits the growth by assumption. A lack of deposition by the precursor alone, or a window's upper end, is therefore no sign that it's stable. In the other limit, if its carbon can also become graphite with no barrier, which may be too easy, the precursor alone first goes on depositing at 300 °C in rev-vdW-DF2. Only bare C atoms and chains become graphite, so any other fragments can jam the face, and delay that by over 100 K.", "rev-vdW-DF2": 0.0, "r²SCAN+rVV10": 0.0, "optB88-vdW": 0.0, "RPBE": 250.0}], "agreement": {"margin": 25.0, "all methods but RPBE": {"on_each_member's_sign": {"agree": 0, "disagree": 0, "too_close_to_tell": 3}, "on_each_pair's_order": {"agree": 0, "disagree": 0, "too_close_to_tell": 3}}, "all methods": {"on_each_member's_sign": {"agree": 0, "disagree": 0, "too_close_to_tell": 3}, "on_each_pair's_order": {"agree": 0, "disagree": 0, "too_close_to_tell": 3}}, "r²SCAN+rVV10 against rev-vdW-DF2": {"on_each_member's_sign": {"agree": 0, "disagree": 0, "too_close_to_tell": 3}, "on_each_pair's_order": {"agree": 0, "disagree": 0, "too_close_to_tell": 3}, "mean_difference": 8.33, "mean_absolute_difference_as_percent_of_the_mean_size": null, "mean_absolute_difference_in_changes_between_members_as_percent_of_their_mean_size": null}, "optB88-vdW against rev-vdW-DF2": {"on_each_member's_sign": {"agree": 0, "disagree": 0, "too_close_to_tell": 3}, "on_each_pair's_order": {"agree": 0, "disagree": 0, "too_close_to_tell": 3}, "mean_difference": 0.0, "mean_absolute_difference_as_percent_of_the_mean_size": null, "mean_absolute_difference_in_changes_between_members_as_percent_of_their_mean_size": null}, "RPBE against rev-vdW-DF2": {"on_each_member's_sign": {"agree": 0, "disagree": 0, "too_close_to_tell": 3}, "on_each_pair's_order": {"agree": 0, "disagree": 0, "too_close_to_tell": 3}, "mean_difference": 83.3, "mean_absolute_difference_as_percent_of_the_mean_size": null, "mean_absolute_difference_in_changes_between_members_as_percent_of_their_mean_size": null}}}]}